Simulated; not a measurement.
{"step": "cyclo[CH2CHCHCHCHCH]* → C6H6* + H*", "abbreviations": {"C6H6": "benzene, C6H6"}, "face": "tetragonal WSi₂(112)", "method": "r²SCAN+rVV10 single points in two plane-wave PAW programs, our DFT code and VASP 6.6.1 (at 600 eV, mostly on its GW or hard potentials, with real-space projectors and from a rough start in RPBE), on a saddle and the minima on its two sides, as rev-vdW-DF2 made them from a learned potential's path. They share the slab of 84 atoms, the k-mesh and the smearing. Both values are without spin, so that they can be compared. rev-vdW-DF2 found no moment at the saddle, though r²SCAN may have a lower, magnetic state. The minima needn't be the lowest states of the reactants and products, and a star marks what is adsorbed. This tests the programs, and says nothing of the functional's own error.", "bonded": {"before": "C to 1 Si", "top": "C to 1 Si; H to 1 Si", "after": "H to 1 Si"}, "top_above_the_minimum_before_it_eV": {"our DFT code": 0.285, "VASP": 0.283, "difference": "0.002 eV, 0.7% of their mean size"}, "top_above_the_minimum_after_it_eV": {"our DFT code": 0.623, "VASP": 0.616, "difference": "0.007 eV, 1.1% of their mean size"}, "run_times": ["r²SCAN+rVV10 single point on a slab in our DFT code, with a search for lower electronic states, 3 runs (97 atoms): 96 to 113 s each on 16 vCPUs (AMD EPYC)."]}